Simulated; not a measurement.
{"subject": "Diffusion of Sn along the Σ3 (112)[1-10] symmetric tilt boundary of Rh (fcc)", "series": ["Solutes and the host's own atoms diffusing along the Σ3 (112)[1-10] symmetric tilt boundary of Rh (fcc), in which the moving element changes", "Diffusion of Sn along grain boundaries of Rh (fcc), in which the boundary changes", "Diffusion of Sn along the Σ3 (112)[1-10] symmetric tilt boundary of metals, in which the host changes"], "method": "Plane-wave PAW r²SCAN, at a cutoff of 450 eV, with no spin–orbit coupling, zero-point energy, tunnelling or entropy. The periodic cell has 128 sites and one defect, 8.5 Å from its images. Its size is fixed, as are the atoms at its second boundary, 12.6 Å away. The perfect crystal's cell has 108 sites, and meshes that are about as dense. A learned potential proposed the defect's forms and the hops between them, some of several atoms at once, within about 4.5 Å of the boundary. An optimiser of ours then relaxed on r²SCAN's forces the forms that might be lowest, and the forms and saddles of the lowest routes, aiming at 0.03 eV/Å, on 5 k-points and with a Gaussian smearing of 0.25 eV. Those runs had no spin. It passed by those of the host's hops that the potential, corrected by the case's DFT results, put about 0.3 eV or more under their route's top. Hops in which atoms pass from site to site in a ring round the cell were left out. Each relaxed hop was traced from end to end, in steps that move no atom by more than about 1 Å, so a short one may have no points but its ends and its top. No frequencies were calculated. Each energy is a single point on 33 k-points, with a search for lower electronic states, extrapolated from a smearing of 0.15 eV. There the program solves a few k-points and interpolates to the rest, and the search's trials take a coarser mesh. The other methods are such single points on r²SCAN's deciding structures, on 33 k-points, scaled to their own volume of Rh: PBEsol (360 eV, lengths × 0.9943) and RPBE (360 eV, lengths × 1.0142). Lengths, charges and moments are r²SCAN's. A route is a chain of hops that carries Sn on without end, at least partly along the named direction, and its migration barrier is its highest point over that defect's lowest form. A guest and its vacancy or extra atom travel together, within about half the cell's width, so routes on which they part are left out. Each activation energy counts from the lowest state in its own cell, so where the boundary binds the mover it can have a higher one than the crystal and still carry more. An activation energy adds the cost of forming that defect from the lowest state of Sn in the same cell, with the host's atoms taken from or given to the perfect crystal.", "known_errors": "In random cases without a gap, a second search, twice as hard and on another potential, changed the easiest direction's value by 0.03 eV on average (2% of the mean value), and by over 0.1 eV in 4 of 32, and the other direction's by 0.02 eV on average (1% of the mean value), and by over 0.1 eV in 3 of 32. In tests, mostly of metals' grain boundaries, a new search in a cell of about twice the area changed the easiest direction's value by 0.15 eV on average (8% of the mean value), and by over 0.1 eV in 7 of 12, and the other direction's by 0.13 eV on average (6% of the mean value), and by over 0.1 eV in 3 of 11. One ordered boundary or interface at 0 K isn't a real one, which is more disordered and has many routes.", "lab_check": "This sort missed its lab check, of activation energies in metals. Differences between guests in one metal were off by 0.41 eV, or 148% of their measured size. Differences between metals' self-diffusion were off by 0.50 eV, or 54% of their measured size. Most guests' measurements are of the triple product, which includes segregation, and were compared with the route's top over the guest in the perfect crystal. The median of three of our higher-energy boundaries stood for a polycrystal. Each was taken in its easiest direction, though a real polycrystal needs the harder ones too.", "clean_boundary": {"method": "r²SCAN", "crystal": "fcc", "sigma": 3, "disorientation_deg": 60.0, "energy_J_m2": 0.969, "excess_volume_A": 0.21, "work_of_separation_J_m2": 4.25, "roomiest_hole_radius_A": 2.03, "roomiest_hole_radius_in_the_bulk_A": 1.9, "repeat_in_coincidence_cells": 1, "found_by": "A search of 2,551 trials on interatomic potentials, ranked by the learned PET-MAD, varied the grains' slide, the boundary's number of atoms and its repeat, at the crystal's composition. r²SCAN relaxed the lowest candidates, and this is the lowest of those that ended soundly, or the simplest that ties with it."}, "in_the_perfect_crystal": [{"defect": "Sn on a site", "searched": {"PET-MAD": {"starts": 5, "forms": 1}, "r²SCAN": {"forms": 1}}, "forms": [{"form": "A", "Sn": {"neighbours_A": {"Rh": [2.73, 2.73, 2.73, 2.73, 2.73, 2.73, 2.73, 2.73, 2.73, 2.73, 2.73, 2.73]}, "next_atom_beyond_those_A": 3.8, "Voronoi_volume_A3": 14.4, "from_the_nearest_Rh_site_A": 0.0, "Bader_charge_e": 0.91}, "over_the_lowest_form_eV": {"r²SCAN": 0.0}}], "lowest_form_over_the_lowest_state_of_Sn_here_eV": {"r²SCAN": 0.0, "PBEsol": 0.0, "RPBE": 0.0}}, {"defect": "Sn in place of Rh, with one Rh vacancy", "searched": {"PET-MAD": {"starts": 20, "forms": 4, "paths": 9}, "r²SCAN": {"forms": 2, "paths": 2, "further_tops_looked_at": 1}}, "forms": [{"form": "A", "Sn": {"neighbours_A": {"Rh": [2.67, 2.67, 2.67, 2.67, 2.73, 2.73, 2.79, 2.79, 2.79, 2.79, 2.84]}, "next_atom_beyond_those_A": 3.66, "Voronoi_volume_A3": 15.8, "from_the_nearest_Rh_site_A": 0.15, "Bader_charge_e": 0.87}, "emptiest_Rh_site_before_it_was_emptied": {"neighbours_A": {"Rh": [2.69, 2.69, 2.69, 2.69, 2.69, 2.69, 2.69, 2.69, 2.69, 2.69, 2.69, 2.69]}, "next_atom_beyond_those_A": 3.8, "Voronoi_volume_A3": 13.7}, "nearest_atom_to_that_site_now_A": 2.54, "Sn_to_that_A": 2.54, "over_the_lowest_form_eV": {"r²SCAN": 0.0}}, {"form": "B", "Sn": {"neighbours_A": {"Rh": [2.72, 2.72, 2.72, 2.73, 2.73, 2.73, 2.74, 2.74, 2.74, 2.74, 2.75, 2.75]}, "next_atom_beyond_those_A": 3.79, "Voronoi_volume_A3": 14.5, "from_the_nearest_Rh_site_A": 0.01, "Bader_charge_e": 0.89}, "emptiest_Rh_site_before_it_was_emptied": {"neighbours_A": {"Rh": [2.69, 2.69, 2.69, 2.69, 2.69, 2.69, 2.69, 2.69, 2.69, 2.69, 2.69, 2.69]}, "next_atom_beyond_those_A": 3.8, "Voronoi_volume_A3": 13.7}, "nearest_atom_to_that_site_now_A": 2.61, "Sn_to_that_A": 4.64, "over_the_lowest_form_eV": {"r²SCAN": 0.31}}], "lowest_form_over_the_lowest_state_of_Sn_here_eV": {"r²SCAN": 1.5, "PBEsol": 1.69, "RPBE": 1.39}, "main_hops": [{"hop": 1, "between_forms": ["A", "A"], "atoms_that_move_A": [["Sn", 2.4]], "Sn_at_the_top": {"neighbours_A": {"Rh": [2.49, 2.49, 2.49, 2.49]}, "next_atom_beyond_those_A": 2.97, "Voronoi_volume_A3": 17.8, "Bader_charge_e": 0.93}, "top_over_its_two_ends_eV": {"r²SCAN": [0.87, 0.87]}, "top_over_the_lowest_form_eV": {"r²SCAN": 0.87}}, {"hop": 2, "between_forms": ["A", "B"], "atoms_that_move_A": [["Rh", 2.58]], "Rh_at_the_top": {"neighbours_A": {"Rh": [2.45, 2.46, 2.47, 2.48, 2.87, 2.9, 2.93, 2.94]}, "next_atom_beyond_those_A": 3.42, "Voronoi_volume_A3": 17.2, "Bader_charge_e": 0.07}, "top_over_its_two_ends_eV": {"r²SCAN": [1.92, 1.62]}, "top_over_the_lowest_form_eV": {"r²SCAN": 1.92}}], "lowest_route_in_any_direction": {"hops_in_a_repeat": 7, "repeat_A": 2.69, "highest_hop": 2, "migration_barrier_eV": {"r²SCAN": 1.92, "PBEsol": 2.06, "RPBE": 1.77}}}, {"defect": "Sn as an interstitial, or on a site beside an interstitial Rh atom", "not_calculated": "The learned potential put this defect's forms, and any routes that it found, over 1 eV above another's."}], "at_the_boundary": [{"defect": "Sn on a site", "searched": {"PET-MAD": {"starts": 22, "forms": 6}, "r²SCAN": {"forms": 2}}, "forms": [{"form": "A", "Sn": {"height_A": 1.82, "neighbours_A": {"Rh": [2.65, 2.73, 2.73, 2.73, 2.73, 2.73, 2.74, 2.74, 2.88, 2.88, 2.95]}, "next_atom_beyond_those_A": 3.56, "Voronoi_volume_A3": 15.9, "from_the_nearest_Rh_site_A": 0.18, "Bader_charge_e": 0.86}, "over_the_lowest_form_eV": {"r²SCAN": 0.0}}, {"form": "B", "Sn": {"height_A": 0.5, "neighbours_A": {"Rh": [2.62, 2.62, 2.69, 2.69, 2.73, 2.73, 2.74, 2.74, 2.75, 2.78]}, "next_atom_beyond_those_A": 3.43, "Voronoi_volume_A3": 15.6, "from_the_nearest_Rh_site_A": 0.03, "Bader_charge_e": 0.86}, "over_the_lowest_form_eV": {"r²SCAN": 0.02}}], "lowest_form_over_the_lowest_state_of_Sn_here_eV": {"r²SCAN": 0.0, "PBEsol": 0.0, "RPBE": 0.0}}, {"defect": "Sn in place of Rh, with one Rh vacancy", "searched": {"PET-MAD": {"starts": 148, "forms": 122, "paths": 368}, "r²SCAN": {"forms": 13, "paths": 13, "further_tops_looked_at": 8}}, "forms": [{"form": "A", "Sn": {"height_A": 1.16, "neighbours_A": {"Rh": [2.59, 2.64, 2.64, 2.81, 2.81, 2.88, 2.88, 3.15, 3.15, 3.2, 3.21]}, "next_atom_beyond_those_A": 3.51, "Voronoi_volume_A3": 18.4, "from_the_nearest_Rh_site_A": 1.05, "Bader_charge_e": 0.84}, "emptiest_Rh_site_before_it_was_emptied": {"height_A": 0.53, "neighbours_A": {"Rh": [2.59, 2.59, 2.64, 2.64, 2.65, 2.65, 2.66, 2.69, 2.69, 2.72]}, "next_atom_beyond_those_A": 3.46, "Voronoi_volume_A3": 14.6}, "nearest_atom_to_that_site_now_A": 1.68, "Sn_to_that_A": 1.68, "over_the_lowest_form_eV": {"r²SCAN": 0.0}}, {"form": "B", "Sn": {"height_A": 0.35, "neighbours_A": {"Rh": [2.56, 2.62, 2.71, 2.72, 2.76, 2.77, 2.85, 2.87, 2.88, 3.16]}, "next_atom_beyond_those_A": 3.59, "Voronoi_volume_A3": 17.4, "from_the_nearest_Rh_site_A": 0.29, "Bader_charge_e": 0.81}, "emptiest_Rh_site_before_it_was_emptied": {"height_A": 1.35, "neighbours_A": {"Rh": [2.59, 2.59, 2.64, 2.64, 2.64, 2.66, 2.66, 2.67, 2.67, 2.69, 2.69]}, "next_atom_beyond_those_A": 3.71, "Voronoi_volume_A3": 13.8}, "nearest_atom_to_that_site_now_A": 2.31, "Sn_to_that_A": 2.31, "over_the_lowest_form_eV": {"r²SCAN": 0.19}}, {"form": "C", "Sn": {"height_A": 1.14, "neighbours_A": {"Rh": [2.59, 2.61, 2.64, 2.67, 2.69, 2.78, 2.83, 2.87, 2.9, 2.99]}, "next_atom_beyond_those_A": 3.47, "Voronoi_volume_A3": 16.9, "from_the_nearest_Rh_site_A": 0.37, "Bader_charge_e": 0.84}, "emptiest_Rh_site_before_it_was_emptied": {"height_A": 0.53, "neighbours_A": {"Rh": [2.59, 2.59, 2.64, 2.64, 2.65, 2.65, 2.66, 2.69, 2.69, 2.72]}, "next_atom_beyond_those_A": 3.46, "Voronoi_volume_A3": 14.6}, "nearest_atom_to_that_site_now_A": 2.3, "Sn_to_that_A": 2.3, "over_the_lowest_form_eV": {"r²SCAN": 0.39}}, {"form": "D", "Sn": {"height_A": 1.09, "neighbours_A": {"Rh": [2.56, 2.63, 2.64, 2.7, 2.73, 2.77, 2.82, 2.85, 2.85, 2.91]}, "next_atom_beyond_those_A": 3.5, "Voronoi_volume_A3": 17.0, "from_the_nearest_Rh_site_A": 0.29, "Bader_charge_e": 0.83}, "emptiest_Rh_site_before_it_was_emptied": {"height_A": 0.53, "neighbours_A": {"Rh": [2.59, 2.59, 2.64, 2.64, 2.65, 2.65, 2.66, 2.69, 2.69, 2.72]}, "next_atom_beyond_those_A": 3.46, "Voronoi_volume_A3": 14.6}, "nearest_atom_to_that_site_now_A": 2.32, "Sn_to_that_A": 2.32, "over_the_lowest_form_eV": {"r²SCAN": 0.41}}, {"form": "E", "Sn": {"height_A": 0.51, "neighbours_A": {"Rh": [2.57, 2.64, 2.66, 2.67, 2.72, 2.74, 2.76, 2.77, 2.83]}, "next_atom_beyond_those_A": 3.46, "Voronoi_volume_A3": 16.8, "from_the_nearest_Rh_site_A": 0.11, "Bader_charge_e": 0.82}, "emptiest_Rh_site_before_it_was_emptied": {"height_A": 0.53, "neighbours_A": {"Rh": [2.59, 2.59, 2.64, 2.64, 2.65, 2.65, 2.66, 2.69, 2.69, 2.72]}, "next_atom_beyond_those_A": 3.46, "Voronoi_volume_A3": 14.6}, "nearest_atom_to_that_site_now_A": 2.52, "Sn_to_that_A": 2.58, "over_the_lowest_form_eV": {"r²SCAN": 0.43}}, {"form": "F", "Sn": {"height_A": 1.25, "neighbours_A": {"Rh": [2.63, 2.64, 2.65, 2.68, 2.71, 2.74, 2.74, 2.75, 2.75, 2.77, 2.77]}, "next_atom_beyond_those_A": 3.64, "Voronoi_volume_A3": 14.9, "from_the_nearest_Rh_site_A": 0.12, "Bader_charge_e": 0.85}, "emptiest_Rh_site_before_it_was_emptied": {"height_A": 1.97, "neighbours_A": {"Rh": [2.66, 2.67, 2.67, 2.69, 2.69, 2.69, 2.69, 2.72, 2.72, 2.72, 2.77]}, "next_atom_beyond_those_A": 3.74, "Voronoi_volume_A3": 14.8}, "nearest_atom_to_that_site_now_A": 2.59, "Sn_to_that_A": 3.63, "over_the_lowest_form_eV": {"r²SCAN": 0.83}}], "lowest_form_over_the_lowest_state_of_Sn_here_eV": {"r²SCAN": 1.05, "PBEsol": 1.17, "RPBE": 0.95}, "main_hops": [{"hop": 1, "between_forms": ["B", "D"], "atoms_that_move_A": [["Sn", 2.03]], "Sn_at_the_top": {"height_A": 0.31, "neighbours_A": {"Rh": [2.46, 2.55, 2.62, 2.72, 2.77, 3.01]}, "next_atom_beyond_those_A": 3.13, "Voronoi_volume_A3": 18.5, "Bader_charge_e": 0.86}, "top_over_its_two_ends_eV": {"r²SCAN": [0.42, 0.2]}, "top_over_the_lowest_form_eV": {"r²SCAN": 0.61}}, {"hop": 2, "between_forms": ["one that isn't listed", "one that isn't listed"], "atoms_that_move_A": [["Sn", 2.52]], "Sn_at_the_top": {"height_A": 1.68, "neighbours_A": {"Rh": [2.44, 2.52, 2.53, 2.59, 2.79, 2.86, 2.9]}, "next_atom_beyond_those_A": 3.37, "Voronoi_volume_A3": 18.1, "Bader_charge_e": 0.87}, "top_over_the_lowest_form_eV": {"r²SCAN": 1.28}}, {"hop": 3, "between_forms": ["E", "E"], "atoms_that_move_A": [["Sn", 2.48]], "Sn_at_the_top": {"height_A": 0.42, "neighbours_A": {"Rh": [2.4, 2.49, 2.53]}, "next_atom_beyond_those_A": 2.93, "Voronoi_volume_A3": 19.1, "Bader_charge_e": 0.85}, "top_over_its_two_ends_eV": {"r²SCAN": [0.93, 0.93]}, "top_over_the_lowest_form_eV": {"r²SCAN": 1.36}}, {"hop": 4, "between_forms": ["one that isn't listed", "one that isn't listed"], "atoms_that_move_A": [["Rh", 2.4]], "Rh_at_the_top": {"height_A": 0.33, "neighbours_A": {"Rh": [2.4, 2.51, 2.61, 2.62, 2.74, 3.03], "Sn": [2.91]}, "next_atom_beyond_those_A": 3.25, "Voronoi_volume_A3": 17.7, "Bader_charge_e": -0.01}, "top_over_the_lowest_form_eV": {"r²SCAN": 1.46}}, {"hop": 5, "between_forms": ["C", "F"], "atoms_that_move_A": [["Rh", 2.82]], "Rh_at_the_top": {"height_A": 0.18, "neighbours_A": {"Rh": [2.5, 2.56, 2.61, 2.7, 2.71, 2.92, 3.12], "Sn": [2.65]}, "next_atom_beyond_those_A": 3.27, "Voronoi_volume_A3": 17.8, "Bader_charge_e": -0.06}, "top_over_its_two_ends_eV": {"r²SCAN": [1.12, 0.68]}, "top_over_the_lowest_form_eV": {"r²SCAN": 1.5}}], "lowest_route_along_[1-10]": {"hops_in_a_repeat": 15, "repeat_A": {"[1-10]": 2.69, "[11-1]": 0.0}, "highest_hop": 3, "migration_barrier_eV": {"r²SCAN": 1.36, "PBEsol": 1.4, "RPBE": 1.19}}, "lowest_route_along_[11-1]": {"hops_in_a_repeat": 20, "repeat_A": {"[1-10]": 0.0, "[11-1]": 6.58}, "highest_hop": 5, "migration_barrier_eV": {"r²SCAN": 1.5, "PBEsol": 1.66, "RPBE": 1.42}}}, {"defect": "Sn as an interstitial, or on a site beside an interstitial Rh atom", "searched": {"PET-MAD": {"starts": 146, "forms": 28, "paths": 447}, "r²SCAN": {"forms": 6, "paths": 5}}, "forms": [{"form": "A", "Sn": {"height_A": 0.49, "neighbours_A": {"Rh": [2.64, 2.68, 2.72, 2.72, 2.76, 2.76, 2.76, 2.77, 2.78, 2.84, 3.11]}, "next_atom_beyond_those_A": 3.5, "Voronoi_volume_A3": 16.0, "from_the_nearest_Rh_site_A": 0.06, "Bader_charge_e": 0.85}, "Rh_atom_farthest_off_a_site": {"height_A": 0.3, "neighbours_A": {"Rh": [2.31, 2.41, 2.42, 2.42, 2.44, 2.55, 2.57, 2.62]}, "next_atom_beyond_those_A": 3.19, "Voronoi_volume_A3": 12.6, "from_the_nearest_Rh_site_A": 1.89}, "Sn_to_that_A": 4.52, "host_atoms_well_off_their_sites": 1, "over_the_lowest_form_eV": {"r²SCAN": 0.0}}, {"form": "B", "Sn": {"height_A": 0.44, "neighbours_A": {"Rh": [2.61, 2.64, 2.64, 2.67, 2.7, 2.72, 2.8, 2.8, 2.86, 2.87, 3.1, 3.15]}, "next_atom_beyond_those_A": 3.7, "Voronoi_volume_A3": 15.6, "from_the_nearest_Rh_site_A": 0.29, "Bader_charge_e": 0.86}, "Rh_atom_farthest_off_a_site": {"height_A": 0.28, "neighbours_A": {"Rh": [2.31, 2.39, 2.42, 2.46, 2.48, 2.57, 2.66], "Sn": [2.67]}, "next_atom_beyond_those_A": 3.07, "Voronoi_volume_A3": 13.0, "from_the_nearest_Rh_site_A": 1.87}, "Sn_to_that_A": 2.67, "host_atoms_well_off_their_sites": 1, "over_the_lowest_form_eV": {"r²SCAN": 0.23}}, {"form": "C", "Sn": {"height_A": 0.64, "neighbours_A": {"Rh": [2.55, 2.55, 2.61, 2.64, 2.66, 2.67, 2.71, 2.84, 2.95, 3.14, 3.17]}, "next_atom_beyond_those_A": 3.24, "Voronoi_volume_A3": 15.4, "from_the_nearest_Rh_site_A": 0.35, "Bader_charge_e": 0.89}, "Rh_atom_farthest_off_a_site": {"height_A": 0.57, "neighbours_A": {"Rh": [2.34, 2.36, 2.36, 2.51, 2.53, 2.54, 2.66, 2.9], "Sn": [2.55]}, "next_atom_beyond_those_A": 3.36, "Voronoi_volume_A3": 12.6, "from_the_nearest_Rh_site_A": 1.95}, "Sn_to_that_A": 2.55, "host_atoms_well_off_their_sites": 1, "over_the_lowest_form_eV": {"r²SCAN": 0.28}}, {"form": "D", "Sn": {"height_A": 0.33, "neighbours_A": {"Rh": [2.37, 2.45, 2.46, 2.51, 2.51, 2.6, 2.6, 2.69]}, "next_atom_beyond_those_A": 3.2, "Voronoi_volume_A3": 13.4, "from_the_nearest_Rh_site_A": 1.86, "Bader_charge_e": 0.92}, "over_the_lowest_form_eV": {"r²SCAN": 0.79}}], "lowest_form_over_the_lowest_state_of_Sn_here_eV": {"r²SCAN": 2.6, "PBEsol": 2.85, "RPBE": 2.38}, "main_hops": [{"hop": 1, "between_forms": ["A", "B"], "atoms_that_move_A": [["Rh", 2.82]], "Rh_at_the_top": {"height_A": 0.18, "neighbours_A": {"Rh": [2.27, 2.32, 2.45, 2.45, 2.55]}, "next_atom_beyond_those_A": 2.86, "Voronoi_volume_A3": 14.1, "Bader_charge_e": 0.06}, "top_over_its_two_ends_eV": {"r²SCAN": [0.84, 0.62]}, "top_over_the_lowest_form_eV": {"r²SCAN": 0.84}}, {"hop": 2, "between_forms": ["D", "B"], "atoms_that_move_A": [["Rh", 1.97], ["Sn", 1.83]], "Sn_at_the_top": {"height_A": 0.06, "neighbours_A": {"Rh": [2.41, 2.42, 2.45, 2.6, 2.6, 2.66, 2.67, 2.9]}, "next_atom_beyond_those_A": 3.2, "Voronoi_volume_A3": 14.5, "Bader_charge_e": 0.93}, "top_over_its_two_ends_eV": {"r²SCAN": [0.13, 0.69]}, "top_over_the_lowest_form_eV": {"r²SCAN": 0.91}}, {"hop": 3, "between_forms": ["D", "C"], "atoms_that_move_A": [["Sn", 2.1], ["Rh", 2.03]], "Sn_at_the_top": {"height_A": 0.63, "neighbours_A": {"Rh": [2.34, 2.43, 2.47, 2.56, 2.61, 2.64, 2.71, 2.85]}, "next_atom_beyond_those_A": 3.05, "Voronoi_volume_A3": 14.2, "Bader_charge_e": 0.92}, "top_over_its_two_ends_eV": {"r²SCAN": [0.28, 0.78]}, "top_over_the_lowest_form_eV": {"r²SCAN": 1.06}}], "lowest_route_along_[1-10]": {"hops_in_a_repeat": 4, "repeat_A": {"[1-10]": 2.69, "[11-1]": 0.0}, "highest_hop": 2, "migration_barrier_eV": {"r²SCAN": 0.91, "PBEsol": 0.9, "RPBE": 0.82}}, "lowest_route_along_[11-1]": {"hops_in_a_repeat": 8, "repeat_A": {"[1-10]": 0.0, "[11-1]": 6.58}, "highest_hop": 3, "migration_barrier_eV": {"r²SCAN": 1.06, "PBEsol": 1.05, "RPBE": 0.96}}}], "result": {"in the perfect crystal": {"carried_in_r²SCAN_by": "Sn in place of Rh, with one Rh vacancy", "activation_energy_eV": {"r²SCAN": 3.42, "PBEsol": 3.75, "RPBE": 3.16}}, "along [1-10]": {"carried_in_r²SCAN_by": "Sn in place of Rh, with one Rh vacancy", "activation_energy_eV": {"r²SCAN": 2.41, "PBEsol": 2.57, "RPBE": 2.14}}, "along [11-1]": {"carried_in_r²SCAN_by": "Sn in place of Rh, with one Rh vacancy", "activation_energy_eV": {"r²SCAN": 2.56, "PBEsol": 2.84, "RPBE": 2.37}}, "segregation_energy_eV_negative_if_bound": {"r²SCAN": -0.3, "PBEsol": -0.37, "RPBE": -0.31}, "easiest_top_over_the_lowest_state_in_the_perfect_crystal_eV": {"r²SCAN": 2.11, "PBEsol": 2.2, "RPBE": 1.83}, "easiest_direction_less_the_perfect_crystal_eV": {"r²SCAN": -1.01, "PBEsol": -1.18, "RPBE": -1.03}, "agreement": "The methods agree on the sign. In r²SCAN, PBEsol and RPBE the activation energy is lower along the boundary. They span 0.17 eV, or 14% of the largest.", "with_the_segregation_energy_counted": {"about": "That difference plus the segregation energy is the change in the activation energy of the flux of Sn, while it's dilute and in equilibrium with the perfect crystal. A strongly bound one soon fills its sites, and then gains less.", "easiest_direction_less_the_perfect_crystal_eV": {"r²SCAN": -1.31, "PBEsol": -1.55, "RPBE": -1.33}, "agreement": "The methods agree on the sign. In r²SCAN, PBEsol and RPBE that flux has a lower activation energy along the boundary. They span 0.24 eV, or 15% of the largest."}, "log10_rates": {"about": "The common logarithm of (kT/h) exp(−E/kT), per second, with that activation energy as E. The prefactor is assumed, and entropies and correlation are left out, so it may be off by a few powers of ten.", "at_100_C": {"easiest direction": {"r²SCAN": -19.7, "PBEsol": -21.8, "RPBE": -16.0, "spread": 5.8}, "perfect crystal": {"r²SCAN": -33.3, "PBEsol": -37.8, "RPBE": -29.8, "spread": 8.0}}, "at_400_C": {"easiest direction": {"r²SCAN": -4.9, "PBEsol": -6.1, "RPBE": -2.9, "spread": 3.2}, "perfect crystal": {"r²SCAN": -12.5, "PBEsol": -14.9, "RPBE": -10.5, "spread": 4.4}}}}, "structures": {"of": "Sn in place of Rh, with one Rh vacancy, at the boundary, relaxed in r²SCAN", "cell_A": [[5.3749, 6.5829, 0.0], [-5.3749, 6.5829, 0.0], [0.0, 0.0, 25.2378]], "boundary_at_z_A": 12.62, "symbols": "Rh Rh Rh Rh Rh Rh Rh Rh Rh Rh Rh Rh Rh Rh Rh Rh Rh Rh Rh Rh Rh Rh Rh Rh Rh Rh Rh Rh Rh Rh Rh Rh Rh Rh Rh Rh Rh Rh Rh Rh Rh Rh Rh Rh Rh Rh Rh Rh Rh Rh Rh Rh Rh Rh Rh Rh Rh Rh Rh Rh Rh Rh Rh Rh Rh Rh Rh Rh Rh Rh Rh Rh Rh Rh Rh Rh Rh Rh Rh Rh Rh Rh Rh Rh Rh Rh Rh Rh Rh Rh Rh Rh Rh Rh Rh Rh Rh Rh Rh Rh Rh Rh Rh Rh Rh Rh Rh Rh Rh Rh Rh Rh Rh Rh Rh Rh Rh Rh Rh Rh Rh Rh Rh Rh Rh Rh Sn", "lowest_form_A": [[-2.02, 8.16, 0.53], [-0.67, 12.62, 1.35], [-2.02, 10.4, 1.97], [-2.02, 7.1, 23.27], [-0.67, 9.33, 23.89], [-2.02, 11.45, 24.7], [0.67, 1.58, 0.53], [2.02, 6.04, 1.35], [0.67, 3.81, 1.97], [0.67, 0.52, 23.27], [2.02, 2.74, 23.89], [0.67, 4.87, 24.7], [0.67, 8.16, 0.53], [2.02, 12.62, 1.35], [0.67, 10.4, 1.97], [0.67, 7.1, 23.27], [2.02, 9.33, 23.89], [0.67, 11.45, 24.7], [3.36, 8.16, 0.53], [4.7, 12.62, 1.35], [3.36, 10.4, 1.97], [3.36, 7.1, 23.27], [4.7, 9.33, 23.89], [3.36, 11.45, 24.7], [-0.67, 8.23, 2.82], [-2.01, 12.61, 3.64], [-0.67, 10.42, 4.33], [-2.02, 8.24, 5.15], [-0.67, 12.64, 5.95], [-2.02, 10.43, 6.65], [-0.67, 8.25, 7.47], [-2.0, 12.63, 8.28], [-0.67, 10.47, 8.96], [-2.02, 8.26, 9.8], [-2.01, 10.47, 11.23], [-0.67, 8.34, 12.09], [-0.67, 11.42, 13.23], [-2.03, 7.09, 13.95], [-0.67, 9.27, 14.66], [-2.02, 11.49, 15.46], [-0.67, 7.1, 16.26], [-2.02, 9.3, 16.97], [-0.67, 11.5, 17.77], [-2.02, 7.11, 18.56], [-0.67, 9.31, 19.29], [-2.02, 11.51, 20.09], [-0.67, 7.12, 20.89], [-2.02, 9.3, 21.6], [-0.67, 11.52, 22.42], [2.02, 1.65, 2.81], [0.67, 6.03, 3.65], [2.01, 3.84, 4.33], [0.67, 1.66, 5.15], [2.01, 6.05, 5.94], [0.67, 3.85, 6.66], [2.02, 1.66, 7.46], [0.68, 6.07, 8.28], [2.02, 3.88, 8.96], [0.68, 1.68, 9.79], [2.02, 6.07, 10.64], [0.66, 3.83, 11.27], [2.02, 1.76, 12.08], [2.01, 4.95, 13.16], [0.66, 0.55, 13.9], [2.01, 2.73, 14.59], [0.67, 4.91, 15.44], [2.01, 0.53, 16.25], [0.67, 2.72, 16.96], [2.01, 4.92, 17.78], [0.67, 0.52, 18.57], [2.01, 2.73, 19.29], [0.67, 4.92, 20.09], [2.02, 0.53, 20.9], [0.67, 2.72, 21.6], [2.02, 4.93, 22.42], [2.02, 8.23, 2.81], [0.67, 12.61, 3.64], [2.02, 10.42, 4.33], [0.67, 8.24, 5.15], [2.02, 12.63, 5.95], [0.67, 10.43, 6.65], [2.01, 8.24, 7.46], [0.66, 12.63, 8.28], [2.01, 10.47, 8.96], [0.67, 8.26, 9.8], [2.01, 12.66, 10.64], [0.66, 10.47, 11.23], [2.0, 8.34, 12.08], [2.02, 11.53, 13.16], [0.68, 7.09, 13.95], [2.02, 9.32, 14.59], [0.68, 11.49, 15.46], [2.02, 7.11, 16.25], [0.67, 9.3, 16.97], [2.02, 11.5, 17.78], [0.67, 7.11, 18.56], [2.02, 9.31, 19.29], [0.67, 11.51, 20.09], [2.02, 7.11, 20.9], [0.67, 9.3, 21.6], [2.02, 11.51, 22.42], [4.7, 8.23, 2.81], [3.36, 12.61, 3.65], [4.7, 10.42, 4.33], [3.36, 8.24, 5.14], [4.7, 12.64, 5.96], [3.36, 10.43, 6.66], [4.7, 8.24, 7.47], [3.36, 12.65, 8.28], [4.7, 10.46, 8.99], [3.35, 8.26, 9.79], [4.7, 12.67, 10.67], [3.37, 10.42, 11.27], [4.7, 11.55, 13.16], [3.37, 7.13, 13.9], [4.7, 9.32, 14.62], [3.36, 11.49, 15.44], [4.7, 7.13, 16.22], [3.36, 9.3, 16.96], [4.7, 11.49, 17.78], [3.36, 7.11, 18.56], [4.7, 9.31, 19.29], [3.36, 11.51, 20.09], [4.7, 7.11, 20.9], [3.36, 9.3, 21.6], [4.7, 11.52, 22.42], [-0.67, 13.32, 11.46]], "top_of_the_easiest_route_A": [[-2.02, 8.16, 0.53], [-0.67, 12.62, 1.35], [-2.02, 10.4, 1.97], [-2.02, 7.1, 23.27], [-0.67, 9.33, 23.89], [-2.02, 11.45, 24.7], [0.67, 1.58, 0.53], [2.02, 6.04, 1.35], [0.67, 3.81, 1.97], [0.67, 0.52, 23.27], [2.02, 2.74, 23.89], [0.67, 4.87, 24.7], [0.67, 8.16, 0.53], [2.02, 12.62, 1.35], [0.67, 10.4, 1.97], [0.67, 7.1, 23.27], [2.02, 9.33, 23.89], [0.67, 11.45, 24.7], [3.36, 8.16, 0.53], [4.7, 12.62, 1.35], [3.36, 10.4, 1.97], [3.36, 7.1, 23.27], [4.7, 9.33, 23.89], [3.36, 11.45, 24.7], [-0.67, 8.24, 2.81], [-2.02, 12.62, 3.65], [-0.67, 10.43, 4.32], [-2.02, 8.25, 5.13], [-0.67, 12.65, 5.96], [-2.02, 10.45, 6.64], [-0.66, 8.26, 7.43], [-2.02, 12.67, 8.29], [-0.65, 10.48, 8.93], [-2.02, 8.29, 9.67], [-0.64, 12.74, 10.66], [-2.02, 10.61, 11.12], [-0.67, 11.55, 13.16], [-2.02, 6.97, 14.15], [-0.67, 9.31, 14.62], [-2.02, 11.48, 15.44], [-0.65, 7.11, 16.29], [-2.02, 9.3, 16.96], [-0.67, 11.49, 17.77], [-2.02, 7.1, 18.58], [-0.68, 9.31, 19.29], [-2.02, 11.5, 20.09], [-0.67, 7.11, 20.9], [-2.02, 9.3, 21.6], [-0.67, 11.51, 22.43], [2.01, 1.65, 2.81], [0.67, 6.04, 3.64], [2.01, 3.85, 4.32], [0.67, 1.67, 5.14], [2.01, 6.07, 5.96], [0.66, 3.87, 6.64], [2.0, 1.68, 7.43], [0.66, 6.09, 8.29], [1.99, 3.89, 8.93], [0.68, 1.7, 9.82], [1.98, 6.16, 10.66], [0.69, 3.86, 11.25], [2.01, 4.97, 13.16], [0.69, 0.54, 13.9], [2.01, 2.72, 14.62], [0.68, 4.9, 15.44], [1.99, 0.52, 16.29], [0.66, 2.71, 16.98], [2.01, 4.9, 17.77], [0.66, 0.52, 18.58], [2.02, 2.72, 19.29], [0.67, 4.92, 20.1], [2.01, 0.53, 20.9], [0.67, 2.72, 21.6], [2.02, 4.93, 22.43], [2.02, 8.23, 2.81], [0.67, 12.62, 3.64], [2.02, 10.43, 4.32], [0.68, 8.25, 5.14], [2.01, 12.65, 5.95], [0.68, 10.45, 6.63], [2.01, 8.27, 7.47], [0.69, 12.67, 8.29], [2.02, 10.48, 8.96], [0.66, 8.28, 9.82], [2.01, 12.71, 10.66], [0.65, 10.45, 11.25], [2.0, 8.35, 12.08], [2.01, 11.52, 13.17], [0.65, 7.12, 13.9], [2.01, 9.3, 14.6], [0.66, 11.48, 15.44], [2.01, 7.1, 16.24], [0.68, 9.3, 16.98], [2.01, 11.48, 17.78], [0.68, 7.1, 18.58], [2.02, 9.3, 19.3], [0.67, 11.5, 20.1], [2.02, 7.11, 20.91], [0.67, 9.3, 21.6], [2.01, 11.51, 22.42], [4.7, 8.23, 2.81], [3.36, 12.62, 3.64], [4.7, 10.43, 4.32], [3.36, 8.25, 5.16], [4.7, 12.65, 5.95], [3.36, 10.45, 6.65], [4.7, 8.27, 7.47], [3.36, 12.66, 8.28], [4.7, 10.48, 8.96], [3.36, 8.29, 9.8], [4.7, 12.7, 10.66], [3.36, 10.46, 11.25], [4.71, 8.35, 12.08], [4.7, 11.52, 13.17], [3.36, 7.1, 13.93], [4.71, 9.3, 14.6], [3.36, 11.4, 15.48], [4.7, 7.1, 16.24], [3.36, 9.27, 16.98], [4.7, 11.48, 17.78], [3.36, 7.09, 18.56], [4.7, 9.3, 19.3], [3.36, 11.5, 20.1], [4.7, 7.11, 20.91], [3.36, 9.3, 21.6], [4.7, 11.51, 22.42], [-2.01, 8.37, 12.2]]}, "run_times": ["search for forms and paths on the learned potential PET-MAD, 20 runs (107 to 129 atoms): 2 to 3,283 s each on 8 vCPUs (AMD EPYC, Intel Xeon).", "search for forms and paths on the learned potential PET-MAD, 2 runs (127 to 129 atoms): 981 to 2,208 s each on 16 vCPUs (AMD EPYC).", "force constants on the learned potential PET-MAD, from which DFT's optimiser starts, 17 runs (127 to 129 atoms): 38 to 148 s each on 8 vCPUs (AMD EPYC, Intel Xeon).", "r²SCAN relaxations of forms, paths and saddles in the DFT code, 21 runs (127 to 129 atoms): 12 to 103 s each on one H100.", "r²SCAN single point, with a search for lower electronic states, in the DFT code, 25 runs (107 to 129 atoms): 33 to 54 s each on one H100.", "PBEsol stresses of the perfect crystal, for its lattice, in the DFT code (1 atoms): 6 s on 16 vCPUs (AMD EPYC).", "PBEsol single point, with a search for lower electronic states, in the DFT code, 9 runs (127 to 129 atoms): 21 to 33 s each on one H100.", "RPBE stresses of the perfect crystal, for its lattice, in the DFT code (1 atoms): 5 s on 16 vCPUs (AMD EPYC).", "RPBE single point, with a search for lower electronic states, in the DFT code, 9 runs (127 to 129 atoms): 22 to 27 s each on one H100.", "r²SCAN single point, with a search for lower electronic states, in the DFT code, 2 runs (108 to 128 atoms): 39 to 41 s each on one H200.", "PBEsol single point, with a search for lower electronic states, in the DFT code (128 atoms): 24 s on one H200.", "RPBE single point, with a search for lower electronic states, in the DFT code (128 atoms): 21 s on one H200.", "r²SCAN relaxations of forms, paths and saddles in the DFT code, 5 runs (107 to 108 atoms): 267 to 565 s each on 8 vCPUs (AMD EPYC 9755, Intel Xeon 6975P-C).", "PBEsol single point, with a search for lower electronic states, in the DFT code, 4 runs (107 to 108 atoms): 139 to 427 s each on 8 vCPUs (AMD EPYC, AMD EPYC 9755, Intel Xeon 6975P-C).", "RPBE single point, with a search for lower electronic states, in the DFT code, 4 runs (107 to 108 atoms): 259 to 444 s each on 8 vCPUs (AMD EPYC, AMD EPYC 9755)."]}